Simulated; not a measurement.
{"subject": "Diffusion of Si in place of Al, with one Al vacancy, along the Σ3 (112)[1-10] symmetric tilt boundary of Al3Sc (L12)", "series": ["Vacancies, alone or with a guest, diffusing along the Σ3 (112)[1-10] symmetric tilt boundary of Al3Sc (L12), in which the moving element changes", "Diffusion of Si in place of Al, with one Al vacancy, along grain boundaries of Al3Sc (L12), in which the boundary changes"], "method": "Plane-wave PAW r²SCAN, at a cutoff of 330 eV, with no spin–orbit coupling, zero-point energy, tunnelling or entropy. The periodic cell has 240 sites and one defect, 13.6 Å from its images. Its size is fixed, as are the atoms at its second boundary, 12.8 Å away. The perfect crystal's cell has 108 sites, and meshes that are about as dense. A learned potential proposed the defect's forms and the hops between them, some of several atoms at once, within about 4.5 Å of the boundary. An optimiser of ours then relaxed on r²SCAN's forces the forms that might be lowest, and the forms and saddles of the lowest routes, aiming at 0.03 eV/Å, on 2 k-points and with a Gaussian smearing of 0.25 eV. Those runs had no spin. It passed by those of the host's hops that the potential, corrected by the case's DFT results, put about 0.3 eV or more under their route's top. Hops in which atoms pass from site to site in a ring round the cell, or that take an antisite about half its width from the rest of the defect, were left out. Each relaxed hop was traced from end to end, in steps that move no atom by more than about 1 Å, so a short one may have no points but its ends and its top. No frequencies were calculated. Each energy is a single point on 15 k-points, with a search for lower electronic states, extrapolated from a smearing of 0.15 eV. There the program solves a few k-points and interpolates to the rest, and the search's trials take a coarser mesh. The other methods are such single points on r²SCAN's deciding structures, on 15 k-points, scaled to their own volume of Al3Sc: PBEsol (300 eV, lengths × 0.9961) and RPBE (300 eV, lengths × 1.0128). Lengths, charges and moments are r²SCAN's. A route is a chain of hops that carries Si on without end, at least partly along the named direction, and its migration barrier is its highest point over that defect's lowest form. A guest and its vacancy or extra atom travel together, within about half the cell's width, so routes on which they part are left out. Of the host's atoms only Al was sent from site to site, so forms and routes with antisites weren't sought, though any that turned up count. They could raise or lower the barrier. Each migration barrier counts from the lowest state in its own cell, so where the boundary binds the mover it can have a higher one than the crystal and still carry more.", "known_errors": "In random cases without a gap, a second search, twice as hard and on another potential, changed the easiest direction's value by 0.03 eV on average (2% of the mean value), and by over 0.1 eV in 4 of 32, and the other direction's by 0.02 eV on average (1% of the mean value), and by over 0.1 eV in 3 of 32. In tests, mostly of metals' grain boundaries, a new search in a cell of about twice the area changed the easiest direction's value by 0.15 eV on average (8% of the mean value), and by over 0.1 eV in 7 of 12, and the other direction's by 0.13 eV on average (6% of the mean value), and by over 0.1 eV in 3 of 11. One ordered boundary or interface at 0 K isn't a real one, which is more disordered and has many routes. ", "lab_check": "Too few measurements could be compared to pass or fail our migration barriers in conducting compounds. The mean error of r²SCAN was 1.56 eV for 3 loosely measured activation energies of guests in films of TiN (205% of their size, with all of ours too high). Such measurements disagree widely, and a film may have open gaps between its grains.", "clean_boundary": {"method": "r²SCAN", "crystal": "L12", "sigma": 3, "disorientation_deg": 60.0, "energy_J_m2": 0.94, "excess_volume_A": 0.29, "roomiest_hole_radius_A": 2.17, "roomiest_hole_radius_in_the_bulk_A": 2.04, "repeat_in_coincidence_cells": 2, "found_by": "A search of 9,263 trials on interatomic potentials, ranked by the learned PET-MAD, varied the grains' slide, the boundary's number of atoms and its repeat, at the crystal's composition. r²SCAN relaxed the lowest candidates, and this is the lowest of those that ended soundly, or the simplest that ties with it. Another form lies within 3% of its energy.", "parted_faces": "That work of separation is to the faces that its cut leaves. "}, "in_the_perfect_crystal": [{"defect": "Si in place of Al, with one Al vacancy", "searched": {"PET-MAD": {"starts": 30, "forms": 9, "paths": 23}, "r²SCAN": {"forms": 5, "paths": 4, "further_tops_looked_at": 4}}, "forms": [{"form": "A", "Si": {"neighbours_A": {"Sc": [2.81, 2.81, 2.84, 2.84], "Al": [2.87, 2.87, 2.9, 2.9, 2.9, 2.91, 2.92]}, "next_atom_beyond_those_A": 4.06, "Voronoi_volume_A3": 18.0, "from_the_nearest_Al_site_A": 0.01, "Bader_charge_e": -1.59}, "emptiest_Al_site_before_it_was_emptied": {"neighbours_A": {"Sc": [2.89, 2.89, 2.89, 2.89], "Al": [2.89, 2.89, 2.89, 2.89, 2.89, 2.89, 2.89, 2.89]}, "next_atom_beyond_those_A": 4.09, "Voronoi_volume_A3": 17.1}, "nearest_atom_to_that_site_now_A": 2.85, "Si_to_that_A": 2.88, "over_the_lowest_form_eV": {"r²SCAN": 0.0}}, {"form": "B", "Si": {"neighbours_A": {"Sc": [2.8, 2.81, 2.83, 2.84], "Al": [2.9, 2.9, 2.9, 2.9, 2.91, 2.91, 2.91, 2.91]}, "next_atom_beyond_those_A": 4.07, "Voronoi_volume_A3": 16.8, "from_the_nearest_Al_site_A": 0.01, "Bader_charge_e": -1.6}, "emptiest_Al_site_before_it_was_emptied": {"neighbours_A": {"Sc": [2.89, 2.89, 2.89, 2.89], "Al": [2.89, 2.89, 2.89, 2.89, 2.89, 2.89, 2.89, 2.89]}, "next_atom_beyond_those_A": 4.09, "Voronoi_volume_A3": 17.1}, "nearest_atom_to_that_site_now_A": 2.85, "Si_to_that_A": 5.79, "over_the_lowest_form_eV": {"r²SCAN": 0.16}}, {"form": "C", "Si": {"neighbours_A": {"Sc": [2.81, 2.83, 2.83, 2.83], "Al": [2.89, 2.9, 2.9, 2.91, 2.91, 2.91, 2.91, 2.92]}, "next_atom_beyond_those_A": 4.08, "Voronoi_volume_A3": 16.9, "from_the_nearest_Al_site_A": 0.0, "Bader_charge_e": -1.6}, "emptiest_Al_site_before_it_was_emptied": {"neighbours_A": {"Sc": [2.89, 2.89, 2.89, 2.89], "Al": [2.89, 2.89, 2.89, 2.89, 2.89, 2.89, 2.89, 2.89]}, "next_atom_beyond_those_A": 4.09, "Voronoi_volume_A3": 17.1}, "nearest_atom_to_that_site_now_A": 2.85, "Si_to_that_A": 5.0, "over_the_lowest_form_eV": {"r²SCAN": 0.16}}], "main_hops": [{"hop": 1, "between_forms": ["A", "A"], "atoms_that_move_A": [["Si", 2.87]], "Si_at_the_top": {"neighbours_A": {"Al": [2.47, 2.47, 2.85, 2.86], "Sc": [2.72, 2.72]}, "next_atom_beyond_those_A": 3.57, "Voronoi_volume_A3": 20.9, "Bader_charge_e": -1.7}, "top_over_its_two_ends_eV": {"r²SCAN": [1.04, 1.04]}, "top_over_the_lowest_form_eV": {"r²SCAN": 1.04}}, {"hop": 2, "between_forms": ["A", "C"], "atoms_that_move_A": [["Al", 2.82]], "Al_at_the_top": {"neighbours_A": {"Al": [2.53, 2.54, 2.91, 2.96], "Sc": [2.78, 2.78]}, "next_atom_beyond_those_A": 3.43, "Voronoi_volume_A3": 21.6, "Bader_charge_e": -0.73}, "top_over_its_two_ends_eV": {"r²SCAN": [1.05, 0.89]}, "top_over_the_lowest_form_eV": {"r²SCAN": 1.05}}, {"hop": 3, "between_forms": ["C", "B"], "atoms_that_move_A": [["Al", 2.81]], "Al_at_the_top": {"neighbours_A": {"Al": [2.54, 2.55, 2.97, 2.98], "Sc": [2.77, 2.81]}, "next_atom_beyond_those_A": 3.39, "Voronoi_volume_A3": 21.7, "Bader_charge_e": -0.7}, "top_over_its_two_ends_eV": {"r²SCAN": [1.01, 1.01]}, "top_over_the_lowest_form_eV": {"r²SCAN": 1.17}}], "lowest_route_in_any_direction": {"hops_in_a_repeat": 8, "repeat_A": 4.09, "highest_hop": 3, "migration_barrier_eV": {"r²SCAN": 1.17, "PBEsol": 1.06, "RPBE": 0.99}}}], "at_the_boundary": [{"defect": "Si in place of Al, with one Al vacancy", "searched": {"PET-MAD": {"starts": 292, "forms": 274, "paths": 301}, "r²SCAN": {"forms": 17, "paths": 11, "further_tops_looked_at": 3}}, "forms": [{"form": "A", "Si": {"height_A": 0.45, "neighbours_A": {"Al": [2.67, 2.67, 2.68, 2.75, 2.89], "Sc": [2.68, 2.7, 2.79, 2.88]}, "next_atom_beyond_those_A": 3.73, "Voronoi_volume_A3": 17.2, "from_the_nearest_Al_site_A": 0.11, "Bader_charge_e": -2.21}, "emptiest_Al_site_before_it_was_emptied": {"height_A": 0.35, "neighbours_A": {"Al": [2.67, 2.78, 2.78, 2.82, 2.85, 2.9, 2.91], "Sc": [2.77, 2.79, 2.84]}, "next_atom_beyond_those_A": 3.46, "Voronoi_volume_A3": 17.1}, "nearest_atom_to_that_site_now_A": 2.57, "Si_to_that_A": 3.01, "over_the_lowest_form_eV": {"r²SCAN": 0.0}}, {"form": "B", "Si": {"height_A": 0.42, "neighbours_A": {"Al": [2.63, 2.68, 2.7, 2.77, 2.84], "Sc": [2.68, 2.71, 2.83, 2.83]}, "next_atom_beyond_those_A": 3.66, "Voronoi_volume_A3": 17.1, "from_the_nearest_Al_site_A": 0.08, "Bader_charge_e": -2.21}, "emptiest_Al_site_before_it_was_emptied": {"height_A": 0.42, "neighbours_A": {"Al": [2.72, 2.72, 2.73, 2.76, 2.91, 2.97], "Sc": [2.76, 2.79, 2.88, 2.93]}, "next_atom_beyond_those_A": 3.67, "Voronoi_volume_A3": 17.3}, "nearest_atom_to_that_site_now_A": 2.54, "Si_to_that_A": 3.05, "over_the_lowest_form_eV": {"r²SCAN": 0.07}}, {"form": "C", "Si": {"height_A": 0.38, "neighbours_A": {"Al": [2.6, 2.65, 2.74, 2.74, 2.85, 2.86], "Sc": [2.68, 2.7, 2.78]}, "next_atom_beyond_those_A": 3.52, "Voronoi_volume_A3": 16.9, "from_the_nearest_Al_site_A": 0.12, "Bader_charge_e": -2.07}, "emptiest_Al_site_before_it_was_emptied": {"height_A": 0.42, "neighbours_A": {"Al": [2.72, 2.72, 2.73, 2.76, 2.91, 2.97], "Sc": [2.76, 2.79, 2.88, 2.93]}, "next_atom_beyond_those_A": 3.67, "Voronoi_volume_A3": 17.3}, "nearest_atom_to_that_site_now_A": 2.56, "Si_to_that_A": 3.03, "over_the_lowest_form_eV": {"r²SCAN": 0.12}}, {"form": "D", "Si": {"height_A": 0.37, "neighbours_A": {"Al": [2.63, 2.69, 2.74, 2.83, 2.85, 2.96], "Sc": [2.7, 2.71, 2.78]}, "next_atom_beyond_those_A": 3.51, "Voronoi_volume_A3": 17.8, "from_the_nearest_Al_site_A": 0.04, "Bader_charge_e": -1.88}, "emptiest_Al_site_before_it_was_emptied": {"height_A": 0.89, "neighbours_A": {"Al": [2.73, 2.76, 2.79, 2.85, 2.86, 2.91, 2.92, 3.04], "Sc": [2.95, 2.98, 3.08]}, "next_atom_beyond_those_A": 3.94, "Voronoi_volume_A3": 17.8}, "nearest_atom_to_that_site_now_A": 2.62, "Si_to_that_A": 2.88, "over_the_lowest_form_eV": {"r²SCAN": 0.53}}, {"form": "E", "Si": {"height_A": 0.96, "neighbours_A": {"Al": [2.6, 2.66, 2.7, 2.83, 2.87, 2.96, 3.14], "Sc": [2.84, 2.85, 3.02]}, "next_atom_beyond_those_A": 3.89, "Voronoi_volume_A3": 17.8, "from_the_nearest_Al_site_A": 0.1, "Bader_charge_e": -1.91}, "emptiest_Al_site_before_it_was_emptied": {"height_A": 0.35, "neighbours_A": {"Al": [2.67, 2.78, 2.78, 2.82, 2.85, 2.9, 2.91], "Sc": [2.77, 2.79, 2.84]}, "next_atom_beyond_those_A": 3.46, "Voronoi_volume_A3": 17.1}, "nearest_atom_to_that_site_now_A": 2.58, "Si_to_that_A": 2.88, "over_the_lowest_form_eV": {"r²SCAN": 0.53}}, {"form": "F", "Si": {"height_A": 1.07, "neighbours_A": {"Sc": [2.72, 2.72, 2.93], "Al": [2.78, 2.78, 2.8, 2.81, 2.94, 2.94, 3.22, 3.22]}, "next_atom_beyond_those_A": 3.68, "Voronoi_volume_A3": 18.0, "from_the_nearest_Al_site_A": 0.21, "Bader_charge_e": -1.5}, "emptiest_Al_site_before_it_was_emptied": {"height_A": 1.91, "neighbours_A": {"Al": [2.67, 2.67, 2.82, 2.82, 2.83, 2.83, 2.92, 2.92], "Sc": [2.84, 2.9, 2.9]}, "next_atom_beyond_those_A": 3.89, "Voronoi_volume_A3": 16.6}, "nearest_atom_to_that_site_now_A": 2.56, "Si_to_that_A": 3.99, "over_the_lowest_form_eV": {"r²SCAN": 0.83}}, {"form": "G", "Si": {"height_A": 1.07, "neighbours_A": {"Sc": [2.73, 2.75, 2.94], "Al": [2.82, 2.82, 2.83, 2.84, 2.84, 2.89, 3.2, 3.22]}, "next_atom_beyond_those_A": 3.75, "Voronoi_volume_A3": 18.6, "from_the_nearest_Al_site_A": 0.23, "Bader_charge_e": -1.46}, "emptiest_Al_site_before_it_was_emptied": {"height_A": 2.32, "neighbours_A": {"Al": [2.73, 2.83, 2.84, 2.87, 2.93, 3.08, 3.17, 3.46, 3.5], "Sc": [2.83, 2.93, 3.09, 3.48]}, "next_atom_beyond_those_A": 3.93, "Voronoi_volume_A3": 18.9}, "nearest_atom_to_that_site_now_A": 2.67, "Si_to_that_A": 3.68, "over_the_lowest_form_eV": {"r²SCAN": 0.98}}], "main_hops": [{"hop": 1, "between_forms": ["one that isn't listed", "one that isn't listed"], "atoms_that_move_A": [["Al", 2.82]], "Al_at_the_top": {"height_A": 0.06, "neighbours_A": {"Al": [2.46, 2.66, 2.94, 3.03], "Sc": [2.68]}, "next_atom_beyond_those_A": 3.29, "Voronoi_volume_A3": 21.8}, "top_over_the_lowest_form_eV": {"r²SCAN": 1.27}}, {"hop": 2, "between_forms": ["one that isn't listed", "C"], "atoms_that_move_A": [["Al", 2.71]], "Al_at_the_top": {"height_A": 0.14, "neighbours_A": {"Al": [2.5, 2.54, 2.67, 3.15], "Sc": [2.88, 2.88]}, "next_atom_beyond_those_A": 3.15, "Voronoi_volume_A3": 21.3}, "top_over_the_lowest_form_eV": {"r²SCAN": 1.3}}, {"hop": 3, "between_forms": ["A", "C"], "atoms_that_move_A": [["Si", 3.13]], "Si_at_the_top": {"height_A": 0.58, "neighbours_A": {"Al": [2.45, 2.57, 2.71, 2.72, 2.78], "Sc": [2.57, 2.85]}, "next_atom_beyond_those_A": 3.47, "Voronoi_volume_A3": 19.1, "Bader_charge_e": -2.1}, "top_over_its_two_ends_eV": {"r²SCAN": [1.37, 1.25]}, "top_over_the_lowest_form_eV": {"r²SCAN": 1.37}}, {"hop": 4, "between_forms": ["one that isn't listed", "one that isn't listed"], "atoms_that_move_A": [["Si", 3.29]], "Si_at_the_top": {"height_A": 0.43, "neighbours_A": {"Al": [2.43, 2.55, 2.72, 2.89, 3.21], "Sc": [2.78, 3.14]}, "next_atom_beyond_those_A": 3.53, "Voronoi_volume_A3": 21.9, "Bader_charge_e": -1.72}, "top_over_the_lowest_form_eV": {"r²SCAN": 1.51}}, {"hop": 5, "between_forms": ["F", "G"], "atoms_that_move_A": [["Al", 2.77]], "Al_at_the_top": {"height_A": 2.14, "neighbours_A": {"Al": [2.54, 2.76, 2.84], "Sc": [2.79]}, "next_atom_beyond_those_A": 3.15, "Voronoi_volume_A3": 23.1, "Bader_charge_e": -0.26}, "top_over_its_two_ends_eV": {"r²SCAN": [0.75, 0.59]}, "top_over_the_lowest_form_eV": {"r²SCAN": 1.57}}, {"hop": 6, "between_forms": ["D", "E"], "atoms_that_move_A": [["Si", 2.91]], "Si_at_the_top": {"height_A": 0.02, "neighbours_A": {"Al": [2.44, 2.47, 2.55, 2.77, 3.13], "Sc": [2.85, 2.99]}, "next_atom_beyond_those_A": 3.62, "Voronoi_volume_A3": 20.7, "Bader_charge_e": -1.86}, "top_over_its_two_ends_eV": {"r²SCAN": [1.05, 1.04]}, "top_over_the_lowest_form_eV": {"r²SCAN": 1.57}}], "lowest_route_along_[1-10]": {"hops_in_a_repeat": 26, "repeat_A": {"[1-10]": 11.56, "[11-1]": 0.0}, "highest_hop": 3, "migration_barrier_eV": {"r²SCAN": 1.37, "PBEsol": 1.35, "RPBE": 1.22}}, "lowest_route_along_[11-1]": {"hops_in_a_repeat": 12, "repeat_A": {"[1-10]": 0.0, "[11-1]": 7.08}, "highest_hop": 6, "migration_barrier_eV": {"r²SCAN": 1.57, "PBEsol": 1.58, "RPBE": 1.4}}}], "result": {"in the perfect crystal": {"migration_barrier_eV": {"r²SCAN": 1.17, "PBEsol": 1.06, "RPBE": 0.99}}, "along [1-10]": {"migration_barrier_eV": {"r²SCAN": 1.37, "PBEsol": 1.35, "RPBE": 1.22}}, "along [11-1]": {"migration_barrier_eV": {"r²SCAN": 1.57, "PBEsol": 1.58, "RPBE": 1.4}}, "segregation_energy_eV_negative_if_bound": {"r²SCAN": -0.94, "PBEsol": -0.85, "RPBE": -0.77}, "easiest_top_over_the_lowest_state_in_the_perfect_crystal_eV": {"r²SCAN": 0.43, "PBEsol": 0.5, "RPBE": 0.45}, "easiest_direction_less_the_perfect_crystal_eV": {"r²SCAN": 0.2, "PBEsol": 0.29, "RPBE": 0.23}, "agreement": "The methods agree on the sign. In r²SCAN, PBEsol and RPBE the migration barrier is higher along the boundary. They span 0.09 eV, or 31% of the largest.", "with_the_segregation_energy_counted": {"about": "That difference plus the segregation energy is the change in the activation energy of the flux that this defect carries, while it's dilute and in equilibrium with the perfect crystal. A strongly bound one soon fills its sites, and then gains less. Another defect may carry more.", "easiest_direction_less_the_perfect_crystal_eV": {"r²SCAN": -0.74, "PBEsol": -0.56, "RPBE": -0.54}, "agreement": "The methods agree on the sign. In r²SCAN, PBEsol and RPBE that flux has a lower activation energy along the boundary. They span 0.20 eV, or 27% of the largest."}, "log10_rates": {"about": "The common logarithm of (kT/h) exp(−E/kT), per second, with that migration barrier as E. The prefactor is assumed, and entropies and correlation are left out, so it may be off by a few powers of ten. It's for a defect that is already there.", "at_100_C": {"easiest direction": {"r²SCAN": -5.6, "PBEsol": -5.3, "RPBE": -3.6, "spread": 2.0}, "perfect crystal": {"r²SCAN": -2.9, "PBEsol": -1.4, "RPBE": -0.5, "spread": 2.4}}, "at_400_C": {"easiest direction": {"r²SCAN": 2.9, "PBEsol": 3.0, "RPBE": 4.0, "spread": 1.1}, "perfect crystal": {"r²SCAN": 4.4, "PBEsol": 5.2, "RPBE": 5.7, "spread": 1.3}}}}, "structures": {"of": "Si in place of Al, with one Al vacancy, at the boundary, relaxed in r²SCAN", "cell_A": [[11.5587, 7.0782, 0.0], [-11.5587, 7.0782, 0.0], [0.0, 0.0, 25.6101]], "boundary_at_z_A": 12.81, "symbols": "Sc Sc Sc Sc Sc Sc Sc Sc Sc Sc Al Al Al Al Al Al Al Al Al Al Al Al Al Al Al Al Al Al Al Al Al Al Al Al Al Al Al Al Al Al Sc Sc Sc Sc Sc Sc Sc Sc Sc Sc Sc Sc Sc Sc Sc Sc Sc Sc Sc Sc Sc Sc Sc Sc Sc Sc Sc Sc Sc Sc Sc Sc Sc Sc Sc Sc Sc Sc Sc Sc Sc Sc Sc Sc Sc Sc Sc Sc Sc Sc Al Al Al Al Al Al Al Al Al Al Al Al Al Al Al Al Al Al Al Al Al Al Al Al Al Al Al Al Al Al Al Al Al Al Al Al Al Al Al Al Al Al Al Al Al Al Al Al Al Al Al Al Al Al Al Al Al Al Al Al Al Al Al Al Al Al Al Al Al Al Al Al Al Al Al Al Al Al Al Al Al Al Al Al Al Al Al Al Al Al Al Al Al Al Al Al Al Al Al Al Al Al Al Al Al Al Al Al Al Al Al Al Al Al Al Al Al Al Al Al Al Al Al Al Al Al Al Al Al Al Al Al Al Al Al Al Al Al Al Al Al Al Al Al Al Al Al Al Si", "lowest_form_A": [[0.0, 2.24, 0.12], [2.96, 2.21, 0.86], [8.6, 2.21, 0.86], [2.88, 4.8, 23.65], [8.68, 4.8, 23.65], [0.0, 9.32, 0.12], [2.96, 9.29, 0.86], [8.6, 9.29, 0.86], [2.88, 11.88, 23.65], [8.68, 11.88, 23.65], [4.39, 4.61, 0.35], [7.17, 4.61, 0.35], [1.48, 4.7, 0.42], [10.07, 4.7, 0.42], [5.78, 2.12, 0.87], [1.39, 7.02, 1.83], [10.17, 7.02, 1.83], [7.18, 6.94, 1.86], [4.37, 6.94, 1.86], [5.78, 4.84, 23.7], [0.0, 4.73, 23.75], [10.0, 0.05, 24.72], [7.21, 0.09, 24.72], [4.35, 0.09, 24.72], [1.56, 0.05, 24.72], [4.39, 11.69, 0.35], [7.17, 11.69, 0.35], [1.48, 11.78, 0.42], [10.07, 11.78, 0.42], [5.78, 9.2, 0.87], [1.39, 14.1, 1.83], [10.17, 14.1, 1.83], [7.18, 14.02, 1.86], [4.37, 14.02, 1.86], [5.78, 11.91, 23.7], [0.0, 11.81, 23.75], [10.0, 7.13, 24.72], [7.21, 7.17, 24.72], [4.35, 7.17, 24.72], [1.56, 7.13, 24.72], [5.78, 4.56, 2.78], [0.0, 4.62, 2.78], [8.68, 6.96, 4.36], [2.88, 6.96, 4.36], [0.0, 2.26, 5.98], [5.78, 2.24, 6.01], [2.89, 4.61, 7.76], [8.66, 4.61, 7.75], [5.78, 6.94, 9.34], [-0.01, 6.98, 9.42], [8.68, 2.3, 11.04], [2.87, 2.27, 10.85], [-0.0, 4.83, 12.93], [8.57, 4.73, 13.59], [2.96, 4.85, 13.66], [5.8, 2.52, 15.52], [-0.01, 2.44, 15.58], [2.89, 0.1, 17.14], [8.68, 0.12, 17.12], [0.0, 4.81, 18.78], [5.79, 4.83, 18.79], [8.67, 2.47, 20.56], [2.9, 2.46, 20.56], [5.78, 0.13, 22.13], [0.0, 0.09, 22.21], [5.78, 11.64, 2.78], [0.0, 11.69, 2.78], [8.67, 14.05, 4.37], [2.89, 14.04, 4.36], [-0.01, 9.33, 6.0], [5.78, 9.32, 6.01], [2.89, 11.68, 7.77], [8.67, 11.7, 7.78], [5.78, 14.04, 9.37], [-0.0, 14.06, 9.41], [8.67, 9.34, 10.85], [2.89, 9.34, 10.86], [-0.03, 11.86, 12.9], [8.61, 11.96, 13.65], [2.96, 11.94, 13.66], [5.79, 9.59, 15.58], [0.02, 9.52, 15.57], [2.89, 7.18, 17.17], [8.67, 7.18, 17.15], [0.0, 11.89, 18.77], [5.78, 11.92, 18.79], [8.67, 9.54, 20.56], [2.89, 9.54, 20.57], [5.78, 7.2, 22.14], [0.0, 7.17, 22.21], [8.66, 4.57, 2.74], [2.9, 4.57, 2.75], [1.42, 2.22, 3.41], [10.14, 2.22, 3.42], [7.22, 2.2, 3.48], [4.34, 2.2, 3.48], [-0.0, 6.98, 4.36], [5.78, 6.96, 4.36], [1.44, 4.62, 5.23], [10.11, 4.62, 5.23], [7.23, 4.61, 5.23], [4.33, 4.61, 5.23], [8.67, 2.25, 6.02], [2.89, 2.25, 6.0], [4.32, 6.95, 6.86], [7.23, 6.95, 6.86], [10.12, 6.97, 6.87], [1.44, 6.97, 6.88], [-0.0, 4.62, 7.76], [5.78, 4.58, 7.76], [7.24, 2.23, 8.54], [4.35, 2.23, 8.5], [10.11, 2.25, 8.54], [1.43, 2.24, 8.48], [8.65, 6.94, 9.38], [2.9, 6.95, 9.39], [1.48, 4.69, 10.37], [10.07, 4.68, 10.33], [7.19, 4.64, 10.46], [4.34, 4.65, 10.46], [5.8, 2.28, 10.99], [-0.01, 2.34, 10.95], [1.56, 7.02, 11.92], [4.35, 6.96, 11.92], [7.2, 6.95, 11.91], [9.99, 7.01, 11.91], [4.33, 2.45, 13.16], [1.48, 2.37, 13.22], [5.76, 4.96, 13.66], [10.2, 0.06, 14.62], [1.38, 0.04, 14.62], [4.41, 0.14, 14.65], [7.22, 0.18, 14.61], [2.9, 2.5, 15.55], [8.67, 2.46, 15.46], [10.13, 4.83, 16.2], [1.43, 4.84, 16.22], [4.34, 4.86, 16.27], [7.24, 4.85, 16.23], [-0.0, 0.08, 17.14], [5.79, 0.13, 17.14], [10.11, 2.45, 18.0], [1.44, 2.45, 18.02], [4.34, 2.46, 18.01], [7.23, 2.46, 18.0], [2.89, 4.82, 18.79], [8.68, 4.81, 18.78], [7.23, 0.13, 19.65], [4.33, 0.12, 19.65], [1.44, 0.11, 19.66], [10.12, 0.11, 19.66], [0.0, 2.46, 20.55], [5.78, 2.48, 20.53], [4.33, 4.85, 21.27], [7.23, 4.85, 21.27], [1.43, 4.83, 21.28], [10.13, 4.83, 21.28], [2.9, 0.12, 22.18], [8.66, 0.12, 22.18], [10.06, 2.38, 23.17], [1.49, 2.38, 23.17], [4.36, 2.42, 23.28], [7.2, 2.42, 23.28], [8.66, 11.65, 2.75], [2.9, 11.65, 2.75], [1.42, 9.3, 3.42], [10.13, 9.3, 3.41], [7.22, 9.28, 3.48], [4.33, 9.28, 3.47], [0.0, 14.06, 4.35], [5.78, 14.04, 4.36], [1.44, 11.69, 5.22], [10.11, 11.7, 5.23], [7.23, 11.69, 5.24], [4.34, 11.69, 5.24], [8.68, 9.33, 5.99], [2.88, 9.33, 6.0], [4.33, 14.04, 6.88], [7.24, 14.04, 6.89], [10.11, 14.05, 6.89], [1.44, 14.04, 6.87], [-0.0, 11.69, 7.75], [5.78, 11.67, 7.77], [7.23, 9.29, 8.47], [4.33, 9.3, 8.48], [10.12, 9.32, 8.48], [1.42, 9.32, 8.49], [8.65, 14.06, 9.43], [2.9, 14.03, 9.39], [1.49, 11.76, 10.37], [10.05, 11.78, 10.39], [7.2, 11.74, 10.5], [4.36, 11.74, 10.49], [5.78, 9.31, 10.9], [0.01, 9.42, 10.98], [1.54, 14.09, 11.91], [4.33, 14.08, 11.92], [7.18, 14.04, 11.92], [10.01, 14.12, 11.95], [7.17, 9.53, 13.16], [4.41, 9.54, 13.16], [10.07, 9.43, 13.22], [1.51, 9.44, 13.23], [5.79, 12.04, 13.65], [10.15, 7.08, 14.61], [1.42, 7.11, 14.64], [4.38, 7.2, 14.67], [7.2, 7.19, 14.65], [2.91, 9.58, 15.56], [8.65, 9.58, 15.54], [10.14, 11.93, 16.21], [1.43, 11.93, 16.21], [4.35, 11.96, 16.27], [7.22, 11.97, 16.25], [0.01, 7.17, 17.15], [5.78, 7.18, 17.15], [10.11, 9.53, 18.02], [1.45, 9.53, 18.02], [4.34, 9.54, 18.03], [7.23, 9.54, 18.03], [2.88, 11.9, 18.78], [8.68, 11.9, 18.78], [7.23, 7.2, 19.66], [4.33, 7.2, 19.66], [1.44, 7.18, 19.67], [10.12, 7.18, 19.66], [-0.0, 9.53, 20.54], [5.78, 9.56, 20.55], [4.33, 11.94, 21.27], [7.23, 11.94, 21.27], [1.43, 11.91, 21.28], [10.12, 11.91, 21.28], [2.9, 7.2, 22.19], [8.66, 7.2, 22.18], [10.06, 9.46, 23.17], [1.49, 9.46, 23.18], [4.36, 9.49, 23.28], [7.2, 9.49, 23.28], [10.18, 2.37, 13.26]], "top_of_the_easiest_route_A": [[0.0, 2.24, 0.12], [2.96, 2.21, 0.86], [8.6, 2.21, 0.86], [2.88, 4.8, 23.65], [8.68, 4.8, 23.65], [0.0, 9.32, 0.12], [2.96, 9.29, 0.86], [8.6, 9.29, 0.86], [2.88, 11.88, 23.65], [8.68, 11.88, 23.65], [4.39, 4.61, 0.35], [7.17, 4.61, 0.35], [1.48, 4.7, 0.42], [10.07, 4.7, 0.42], [5.78, 2.12, 0.87], [1.39, 7.02, 1.83], [10.17, 7.02, 1.83], [7.18, 6.94, 1.86], [4.37, 6.94, 1.86], [5.78, 4.84, 23.7], [0.0, 4.73, 23.75], [10.0, 0.05, 24.72], [7.21, 0.09, 24.72], [4.35, 0.09, 24.72], [1.56, 0.05, 24.72], [4.39, 11.69, 0.35], [7.17, 11.69, 0.35], [1.48, 11.78, 0.42], [10.07, 11.78, 0.42], [5.78, 9.2, 0.87], [1.39, 14.1, 1.83], [10.17, 14.1, 1.83], [7.18, 14.02, 1.86], [4.37, 14.02, 1.86], [5.78, 11.91, 23.7], [0.0, 11.81, 23.75], [10.0, 7.13, 24.72], [7.21, 7.17, 24.72], [4.35, 7.17, 24.72], [1.56, 7.13, 24.72], [5.78, 4.56, 2.78], [0.0, 4.62, 2.78], [8.68, 6.97, 4.36], [2.88, 6.97, 4.36], [0.0, 2.26, 5.98], [5.78, 2.24, 6.0], [2.89, 4.61, 7.76], [8.67, 4.61, 7.76], [5.78, 6.95, 9.33], [-0.01, 7.01, 9.44], [8.69, 2.29, 10.87], [2.87, 2.28, 10.85], [-0.02, 4.84, 12.93], [8.53, 4.66, 13.57], [2.93, 4.87, 13.66], [5.84, 2.51, 15.5], [-0.01, 2.45, 15.58], [2.88, 0.1, 17.15], [8.68, 0.09, 17.21], [0.0, 4.82, 18.78], [5.78, 4.84, 18.79], [8.66, 2.46, 20.56], [2.89, 2.47, 20.56], [5.78, 0.13, 22.14], [-0.0, 0.09, 22.21], [5.78, 11.64, 2.78], [0.0, 11.7, 2.78], [8.68, 14.05, 4.36], [2.89, 14.05, 4.36], [0.0, 9.34, 5.98], [5.78, 9.32, 6.0], [2.9, 11.69, 7.77], [8.67, 11.7, 7.77], [5.8, 14.06, 9.37], [0.01, 14.06, 9.41], [8.68, 9.34, 10.85], [2.91, 9.34, 10.84], [-0.02, 11.88, 12.96], [8.59, 11.89, 13.65], [2.96, 11.95, 13.66], [5.79, 9.59, 15.58], [-0.01, 9.53, 15.52], [2.88, 7.18, 17.15], [8.67, 7.18, 17.16], [0.0, 11.9, 18.77], [5.78, 11.92, 18.8], [8.67, 9.54, 20.56], [2.89, 9.55, 20.56], [5.78, 7.2, 22.14], [0.0, 7.17, 22.21], [8.66, 4.58, 2.74], [2.9, 4.57, 2.74], [1.42, 2.22, 3.41], [10.14, 2.22, 3.41], [7.22, 2.2, 3.47], [4.34, 2.2, 3.47], [0.0, 6.98, 4.36], [5.78, 6.96, 4.35], [1.44, 4.63, 5.23], [10.12, 4.62, 5.22], [7.23, 4.61, 5.22], [4.33, 4.61, 5.23], [8.68, 2.25, 6.0], [2.89, 2.25, 5.99], [4.33, 6.95, 6.86], [7.23, 6.95, 6.86], [10.13, 6.97, 6.87], [1.44, 6.98, 6.88], [-0.0, 4.63, 7.76], [5.78, 4.59, 7.75], [7.23, 2.24, 8.48], [4.35, 2.24, 8.49], [10.14, 2.26, 8.49], [1.43, 2.24, 8.48], [8.66, 6.95, 9.38], [2.9, 6.95, 9.37], [1.48, 4.7, 10.37], [10.09, 4.67, 10.38], [7.2, 4.65, 10.42], [4.35, 4.66, 10.44], [5.82, 2.31, 10.97], [-0.0, 2.35, 10.94], [1.57, 7.03, 11.92], [4.36, 6.96, 11.91], [7.2, 6.94, 11.91], [9.99, 7.0, 11.91], [4.33, 2.48, 13.16], [1.48, 2.37, 13.22], [5.74, 4.97, 13.68], [10.13, 0.04, 14.63], [1.36, 0.04, 14.63], [4.39, 0.15, 14.65], [7.16, 0.06, 14.7], [2.9, 2.51, 15.55], [8.7, 2.57, 15.71], [10.15, 4.85, 16.15], [1.42, 4.86, 16.21], [4.34, 4.86, 16.27], [7.21, 4.88, 16.24], [-0.0, 0.08, 17.14], [5.78, 0.13, 17.16], [10.15, 2.44, 18.05], [1.44, 2.45, 18.02], [4.34, 2.46, 18.0], [7.2, 2.45, 18.04], [2.88, 4.82, 18.78], [8.68, 4.8, 18.77], [7.23, 0.12, 19.67], [4.32, 0.12, 19.66], [1.44, 0.11, 19.67], [10.12, 0.1, 19.68], [0.0, 2.46, 20.55], [5.77, 2.49, 20.55], [4.33, 4.86, 21.27], [7.23, 4.86, 21.27], [1.43, 4.83, 21.28], [10.13, 4.83, 21.28], [2.9, 0.12, 22.18], [8.65, 0.12, 22.19], [10.06, 2.38, 23.18], [1.49, 2.38, 23.17], [4.36, 2.42, 23.28], [7.2, 2.42, 23.28], [8.66, 11.65, 2.75], [2.9, 11.65, 2.75], [1.42, 9.3, 3.41], [10.14, 9.3, 3.41], [7.22, 9.28, 3.47], [4.34, 9.28, 3.47], [0.0, 14.06, 4.35], [5.78, 14.04, 4.36], [1.45, 11.7, 5.22], [10.12, 11.71, 5.23], [7.23, 11.7, 5.24], [4.34, 11.69, 5.24], [8.68, 9.34, 5.99], [2.88, 9.33, 6.0], [4.33, 14.04, 6.88], [7.24, 14.04, 6.87], [10.12, 14.06, 6.88], [1.44, 14.04, 6.87], [0.01, 11.69, 7.75], [5.78, 11.68, 7.77], [7.23, 9.3, 8.48], [4.34, 9.3, 8.46], [10.13, 9.32, 8.48], [1.42, 9.34, 8.5], [8.66, 14.05, 9.39], [2.91, 14.03, 9.4], [1.5, 11.76, 10.39], [10.06, 11.79, 10.38], [7.2, 11.75, 10.51], [4.38, 11.75, 10.5], [5.79, 9.32, 10.9], [-0.01, 9.44, 11.06], [1.55, 14.1, 11.92], [4.36, 14.1, 11.93], [7.2, 14.09, 11.94], [10.02, 14.15, 11.94], [7.17, 9.5, 13.16], [4.4, 9.53, 13.16], [10.07, 9.42, 13.22], [1.57, 9.45, 13.22], [5.78, 12.02, 13.62], [10.14, 7.08, 14.6], [1.36, 7.14, 14.62], [4.38, 7.2, 14.67], [7.19, 7.17, 14.65], [2.91, 9.59, 15.56], [8.66, 9.56, 15.54], [10.13, 11.93, 16.21], [1.42, 11.92, 16.2], [4.34, 11.95, 16.27], [7.24, 11.93, 16.29], [-0.0, 7.18, 17.15], [5.78, 7.19, 17.15], [10.11, 9.52, 18.02], [1.44, 9.54, 18.0], [4.33, 9.54, 18.03], [7.22, 9.54, 18.03], [2.88, 11.9, 18.78], [8.68, 11.89, 18.8], [7.23, 7.2, 19.66], [4.32, 7.2, 19.66], [1.44, 7.19, 19.67], [10.12, 7.18, 19.66], [0.0, 9.54, 20.56], [5.78, 9.56, 20.55], [4.33, 11.94, 21.28], [7.23, 11.93, 21.28], [1.43, 11.91, 21.28], [10.13, 11.9, 21.29], [2.9, 7.2, 22.19], [8.66, 7.2, 22.19], [10.06, 9.46, 23.18], [1.49, 9.46, 23.18], [4.36, 9.49, 23.28], [7.2, 9.49, 23.28], [8.5, 1.82, 13.39]]}, "run_times": ["search for forms and paths on the learned potential PET-MAD (239 atoms): 2,060 s on 16 vCPUs (Intel Xeon).", "r²SCAN relaxations of forms, paths and saddles in the DFT code, 37 runs (107 to 239 atoms): 130 to 2,705 s each on 8 vCPUs (AMD EPYC, Intel Xeon).", "search for forms and paths on the learned potential PET-MAD, 9 runs (107 to 239 atoms): 3 to 298 s each on 8 vCPUs (AMD EPYC).", "r²SCAN single point, with a search for lower electronic states, in the DFT code, 13 runs (239 atoms): 41 to 70 s each on one H100.", "PBEsol stresses of the perfect crystal, for its lattice, in the DFT code (4 atoms): 5 s on 16 vCPUs (AMD EPYC).", "PBEsol single point, with a search for lower electronic states, in the DFT code, 4 runs (239 atoms): 24 to 26 s each on one H100.", "RPBE stresses of the perfect crystal, for its lattice, in the DFT code (4 atoms): 5 s on 16 vCPUs (AMD EPYC).", "RPBE single point, with a search for lower electronic states, in the DFT code, 4 runs (239 atoms): 27 to 30 s each on one H100.", "r²SCAN single point, with a search for lower electronic states, in the DFT code (240 atoms): 1,239 s on 16 vCPUs (AMD EPYC).", "PBEsol single point, with a search for lower electronic states, in the DFT code (240 atoms): 476 s on 16 vCPUs (AMD EPYC).", "RPBE single point, with a search for lower electronic states, in the DFT code (240 atoms): 555 s on 16 vCPUs (AMD EPYC).", "r²SCAN single point, with a search for lower electronic states, in the DFT code, 7 runs (107 to 108 atoms): 148 to 365 s each on 8 vCPUs (AMD EPYC, Intel Xeon).", "PBEsol single point, with a search for lower electronic states, in the DFT code, 3 runs (107 to 108 atoms): 69 to 96 s each on 8 vCPUs (AMD EPYC, Intel Xeon).", "RPBE single point, with a search for lower electronic states, in the DFT code, 3 runs (107 to 108 atoms): 83 to 136 s each on 8 vCPUs (AMD EPYC, Intel Xeon)."]}